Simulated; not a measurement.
{"property": "local vibrational modes of a defect", "host": "monoclinic HfO₂", "formula": "HfO2", "defect": "Si on a site of Hf paired with an interstitial Li", "symbol": "Si_Hf–Li_i", "charge": "-1", "space_group_of_the_host": "P2_1/c", "series": ["Local modes of Si on a site of Hf paired with another defect, in monoclinic HfO₂", "Local modes of Si_Hf–Li_i in monoclinic HfO₂, by charge", "Local modes of Si_Hf–Li_i(-1) across hosts"], "method": "Every value is calculated by DFT, and not measured, in the plane-wave PAW program VASP 6.6.1, and is in the meta-GGA r²SCAN unless it's under another method's name. The cell has 96 sites, on the lattice of r²SCAN in our DFT code, with one mean-value k-point, a cutoff of 500 eV and the PAW files Hf_sv_GW, Li_sv_GW, O_GW_new and Si. Its charge has a uniform background, and its forces no correction for that. Each run began with a rough one in PBEsol, from neutral atoms, whose mismatch in charge can set off a BRMIX warning there. The form and spin that it starts from were the lowest at this charge in HSE06, in a search of many sites, shapes and spins in our DFT code, on an earlier build, in which this charge is stable for some Fermi levels. That leaves out states whose carrier spreads into the host's bands. Such a search misses a lower form in about 4% of cases. r²SCAN relaxed that start, and moved each light atom (Si#2 and Li#1) by ±0.02 Å along three axes. The other force constants began as the perfect supercell's in r²SCAN, with guessed springs for new bonds. Those that a local mode needs were then calculated, by further moves along it, until at least 95% of it lay along calculated moves. That analysis is by our own code. To compare methods, the screened hybrid HSE06 and the GGAs PBEsol and RPBE were each set to relax the defect in that cell, and to move it there along the highest of those modes, up to three (only the highest of a degenerate set), allowing for a small change in their shape. All keep that one lattice. Each method's own would change its values. There is no dispersion term, spin–orbit coupling, temperature or zero-point expansion of the lattice.", "lab_check": "For modes of heavier atoms, r²SCAN passed a check against 45 measured lines in semiconductors, with none in an oxide. It found no mode for one. Its harmonic values of the rest were 2.0% off on average and 9% at worst, and its changes between defects in one host were 8% off, with the right sign in 269 of the 270 that were over 3%. HSE06 was about 2% off, and PBEsol and RPBE 3 to 4% too low. Over both H and heavier atoms, 45 isotope shifts were 4.6% off. Most of the measured lines were read in abstracts, reviews and tables, and no mode in a gap of the host's bands was among them.", "known_error": "In 95 defects in oxides, nitrides and other crystals with wide gaps, a cell of about twice this size changed local modes by 0.5% on average and 2.6% at most, but for one that relaxed otherwise. A 2×2×2 k-mesh changed those of about 120 defects by 0.2% on average and 3% at most. Harder PAW files at 950 eV changed 115 defects' modes by 0.5% on average and 7% at most. Moving every atom changed three defects' by at most 0.2%. A mode near a band's edge can count as local in one cell and not in another, and one can be missed if it's weakly localised, above all in a gap, or if it lies mostly on a displaced neighbour. Under 1,000 cm⁻¹ HSE06's values, which come from its forces, are now and then rough. ", "definitions": "A local mode here lies outside the perfect crystal's phonon bands (over 1% above their top, or in a gap and 2.5% clear of them), and has at least 30% of its kinetic energy on the light atoms and their neighbours. The defect's other atoms may have modes of their own, which are given apart, and only where they were calculated and lie over 2% above the bands. The point group is that of the atoms within about 3 Å of the defect, to 0.05 Å. Modes that it makes degenerate are given as one, at their mean, since the cell's shape and its k-points can split them, and can lower the point group too. Wavenumbers are harmonic unless they're called anharmonic, and are for each element's commonest isotope. Whether a mode shows in infrared absorption or Raman scattering isn't calculated. A light atom's force constants and own wavenumbers are with every other atom held, along its three principal axes, and aren't lines of a spectrum. Its quartiles are those of the wavenumbers among which its kinetic energy along that axis is shared once all atoms move. Inside the host's bands these are rough, since they rest mostly on the perfect crystal's force constants, and are no sharp lines. A small v is a vacancy.", "structure_in_r²SCAN": {"shape": "One Li lies between the sites, with 5 O at 1.94 to 2.23 Å, 1 Si at 2.21 Å and 4 Hf at 2.65 to 2.80 Å. One Si lies 0.69 Å from a 7-fold site of Hf, with 3 O at 1.70 to 1.77 Å and 1 Li at 2.21 Å. Those two atoms are 2.21 Å apart.", "point_group": "C1", "atoms_Å": {"Li#1": "0.000 0.000 0.000", "Si#2": "-2.151 0.288 -0.436", "O#3": "-3.467 -0.784 -0.533", "O#4": "-2.765 1.640 0.405", "O#5": "-2.381 0.849 -2.098", "O#6": "-0.207 1.255 1.464", "O#7": "0.261 1.332 -1.407", "O#8": "-0.684 -1.486 1.261", "O#9": "1.837 -0.889 -0.500", "O#10": "-0.233 -1.593 -1.549", "Hf#11": "0.721 -2.544 0.150", "Hf#12": "1.137 -0.331 -2.491", "Hf#13": "0.686 2.699 0.119", "Hf#14": "0.294 -0.345 2.767"}, "largest_force_left_eV/Å": 0.003}, "electrons_in_r²SCAN": {"net_spin_μB": 0, "least_gap_within_one_spin_at_the_k_point_eV": 1.56, "energies_of_other_net_spins_above_it_unrelaxed_eV": {"2 μB": 1.86}}, "top_of_the_host's_phonon_bands_in_r²SCAN": "820 cm⁻¹, from the force constants of a perfect cell of 144 sites. Those lack the long-range field of the longest longitudinal optical waves, which may lie higher, or in a gap. Without that field a gap among the optical bands can also close, and a mode in it then isn't listed.", "local_modes": [{"r²SCAN_wavenumber_cm⁻¹": 844, "degeneracy": 1, "lies": "3% above the host's phonon bands, but so near them that the longest longitudinal optical waves, which the cell lacks, may reach it", "motion": "It mainly stretches O#3–Si#2.", "shares_of_its_kinetic_energy": {"O#3": 0.59, "Si#2": 0.16, "O#4": 0.07, "O#5": 0.03, "Li#1": 0.02}, "moves_for_a_longest_of_1": {"Li#1": "-0.26 0.08 -0.07", "Si#2": "0.37 0.10 0.03", "O#3": "-0.73 -0.68 0.06", "O#4": "-0.16 0.26 0.15", "O#5": "0.02 0.10 -0.18", "O#9": "0.05 0.02 0.01"}, "changes_of_bonds_with_those_moves": {"Si#2–O#3": 1.34, "Si#2–O#4": 0.38, "Si#2–O#5": 0.24, "Li#1–Si#2": -0.63, "Li#1–O#9": 0.28, "Li#1–Hf#11": 0.14}, "isotopes_in_r²SCAN": [{"change": "³⁰Si in place of ²⁸Si at Si#2", "wavenumber_cm⁻¹": 839, "shift_cm⁻¹": -4.2}, {"change": "¹⁸O in place of ¹⁶O at O#3", "no_value": "It then mixes with other modes, or no longer counts as local."}], "by_method_cm⁻¹": {"r²SCAN": 844, "HSE06": 849, "PBEsol": 808, "RPBE": 822}, "methods'_range_as_%_of_their_mean": 4.9}], "light_atoms_in_r²SCAN": [{"atom": "Si#2", "neighbours_Å": {"O#3": 1.7, "O#4": 1.706, "O#5": 1.769, "Li#1": 2.213}, "principal_axes": [{"axis": "-0.89 -0.26 -0.38", "force_constant_eV/Å²": 31.3, "own_wavenumber_cm⁻¹": 552, "quartiles_cm⁻¹": [370, 470, 680]}, {"axis": "-0.40 0.84 0.36", "force_constant_eV/Å²": 23.9, "own_wavenumber_cm⁻¹": 482, "quartiles_cm⁻¹": [330, 400, 520]}, {"axis": "-0.23 -0.47 0.85", "force_constant_eV/Å²": 17.5, "own_wavenumber_cm⁻¹": 412, "quartiles_cm⁻¹": [300, 350, 430]}]}, {"atom": "Li#1", "neighbours_Å": {"O#6": 1.939, "O#7": 1.955, "O#8": 2.065, "O#9": 2.102, "Si#2": 2.213, "O#10": 2.234, "Hf#11": 2.648, "Hf#12": 2.758, "Hf#13": 2.787, "Hf#14": 2.804}, "principal_axes": [{"axis": "-0.79 0.56 -0.26", "force_constant_eV/Å²": 9.17, "own_wavenumber_cm⁻¹": 596, "quartiles_cm⁻¹": [530, 620, 660]}, {"axis": "-0.24 0.10 0.97", "force_constant_eV/Å²": 5.74, "own_wavenumber_cm⁻¹": 472, "quartiles_cm⁻¹": [440, 470, 500]}, {"axis": "0.56 0.82 0.05", "force_constant_eV/Å²": 5.06, "own_wavenumber_cm⁻¹": 443, "quartiles_cm⁻¹": [370, 440, 480]}]}], "bonds_by_method_Å": {"mean from Si#2 to O#3 and O#4": {"r²SCAN": 1.703, "HSE06": 1.706, "PBEsol": 1.72, "RPBE": 1.718}, "mean from Li#1 to O#6 and O#7": {"r²SCAN": 1.947, "HSE06": 1.951, "PBEsol": 1.939, "RPBE": 1.94}}, "host_crystal": {"primitive_cell_Å": ["5.1136 0.0000 -0.0068", "0.0000 5.1816 0.0000", "-0.8647 0.0000 5.2237"], "supercell_matrices": {"96 sites": [[0, 0, -2], [2, 0, 1], [-1, -2, 0]]}}, "run_times": ["r²SCAN relaxation, force constants and local modes, in VASP, in the small cell (97 atoms): 1,760 s on 32 vCPUs (Intel Xeon).", "HSE06 relaxation and displacements, in VASP, in the small cell (97 atoms): 4,551 s on 32 vCPUs (AMD EPYC).", "PBEsol relaxation and displacements, in VASP, in the small cell (97 atoms): 1,841 s on 16 vCPUs (Intel Xeon).", "RPBE relaxation and displacements, in VASP, in the small cell (97 atoms): 856 s on 16 vCPUs (AMD EPYC).", "r²SCAN single point at another spin, in VASP, in the small cell (97 atoms): 208 s on 32 vCPUs (AMD EPYC)."]}